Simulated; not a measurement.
{"formula": "Ba3CaRh2O9", "space_group": "C2/c", "property": "dielectric response", "method": {"name": "PBEsol+U (U = 3.5 eV on Rh) perturbation theory, at 0 K", "program": "dft", "known_error": "In our tests of PBEsol on magnetic insulators, nearly all with a U, the electronic permittivity was typically 17% above the measured one (17 crystals, whose mean errors ran from 5 to 40%), and the static one typically 15% off, mostly too high, and at worst by about 43% (19, many measured at room temperature), but no tested crystal had a moment on a 4d or 5d metal."}, "notes": ["HSE06, or a U, can also open a gap in a crystal that is really a metal, and an insulator's response then doesn't apply to it.", "The remaining notes are on the crystal's structure and ground state.", "Without a U, r²SCAN can turn an insulating oxide or halide with moments into a metal.", "r²SCAN can give a metal moments that are too large, or that the real one lacks, and can choose the wrong order."], "caution": "Some of these results are doubtful; see the notes after them.", "structure": {"cell": {"a": 5.895, "b": 10.191, "c": 14.636, "beta": 91.43}, "sites": [["Ba", "4e", 0, 0.0027, 0.25], ["Ba", "8f", 0.0059, 0.3329, 0.5906], ["Ca", "4a", 0, 0, 0], ["Rh", "8f", 0.0117, 0.334, 0.1587], ["O", "4e", 0, 0.4834, 0.25], ["O", "8f", 0.0222, 0.1775, 0.0887], ["O", "8f", 0.2103, 0.4109, 0.4204], ["O", "8f", 0.223, 0.2599, 0.2572], ["O", "8f", 0.256, 0.4111, 0.0959]], "relaxed_in": "r²SCAN", "starting_structure": "a guess, made by putting other elements into another crystal's structure, and relaxing or resizing it with learned potentials"}, "values": {"static_permittivity": null, "electronic_permittivity": null, "ionic_permittivity": null, "refractive_index": null, "principal_refractive_indices": null, "birefringence": null, "reflectance_below_the_gap": null, "electronic_polarisability_Å3_per_formula_unit": null, "static_permittivity_tensor": null, "electronic_permittivity_tensor": null, "born_charges_e": null, "infrared_active_frequencies_cm-1": null, "permittivity_that_each_adds": null, "other_optical_frequencies_cm-1": null, "highest_polar_longitudinal_frequency_cm-1": null}, "ground_state": {"method": "r²SCAN", "program": "dft", "energy_above_hull_meV_per_atom": 0, "magnetic_order": "ferromagnetic", "kind_of_order_is_decided_in_this_method": false}, "notes_on_the_results": {"notes": ["No permittivity is given. In r²SCAN the gap is under 0.3 eV, so the crystal was relaxed again in PBEsol+U, with a U of 3.5 eV on Rh. These results are for that crystal, and the structure that is given is the one from which it began. The new cell is 1.9% smaller. In PBEsol+U the crystal has no gap, so it screens a steady field completely.", "The crystal has no gap in r²SCAN, and a separate run found one of 0.85 eV in HSE06.", "The remaining notes are on the crystal's structure and ground state.", "Learned potentials relaxed some other structures of this formula and put them higher, and DFT didn't calculate them, so one may still be lower.", "The magnetic order is undecided, since the lowest states are too close to rank with confidence.", "The ground state leaves out spin–orbit coupling, which is strong on Rh, and can change or remove the moments, and with them the order and any gap."]}, "run_times": {"this_property": ["PBEsol+U single point, 5 runs (30 atoms, 24 k-points, spin-polarised): 42 to 64 s each on 4 vCPUs (Intel Xeon), summing to 4.5 min.", "PBEsol+U single point (30 atoms, 252 k-points, spin-polarised): 64 s on 16 vCPUs (Intel Xeon).", "PBEsol+U search for the lowest filling of the orbitals (30 atoms, 9 k-points, spin-polarised, light settings): 6.4 min on 4 vCPUs (Intel Xeon).", "PBEsol+U relaxation (30 atoms, 96 k-points, spin-polarised, 7 steps): 36 s on 16 vCPUs (AMD EPYC).", "PBEsol+U single point with band energies, 4 runs (30 atoms, 252 k-points, spin-polarised): from 27 s (bands at 13 k-points) to 2.1 min (bands at 61 k-points) on 16 vCPUs, summing to 4.8 min.", "Together these used 2.5 vCPU-hours."]}}